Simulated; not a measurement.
{"series": "Reactions of TaH3Cl2 in the gas: exchange at Ta–Cl", "what_changes": "the other molecule", "about": "These values are gathered from the members' own records, and the series may have further members that aren't given here. A pair of members is compared in the methods that have both. The methods disagree on it if two put it in opposite orders, each by more than any stated margin, and it's otherwise too close to tell if one is within that margin. Signs are counted likewise. A percentage is null where the mean size is within the margin. Agreement between methods doesn't show that they're right.", "quantities": [{"quantity": "the reaction's enthalpy at 298 K, in kJ/mol", "methods_and_checks": ["Single points in def2-TZVPD in PySCF, on ωB97X-D3(BJ) structures (or in a few cases ωB97X-V's) that the learned potential OrbMol-v2 proposed, with harmonic thermal terms. Each is one reaction of free molecules in the gas, which was listed by rule, and the pair may react faster in another way. Against measurements on small molecules, ωB97M-V missed three of our five marks. Its reaction enthalpies are off by 7 kJ/mol on average (8%) in 27 cases with no transition metal, which passed, and by 20 (24%) in 14 with one, which missed. Its 16 rates of abstraction are off threefold on average, which passed. Its 12 other rates are off twentyfold, and their changes between like cases by 106%, which missed. The worst are its only two of transition metals: Ti(NMe2)4 with NH3 is ten million times too slow, for no known reason, and Fe(CO)4 with H2, which changes spin, 20,000 times too fast. Its 20 activation energies are off by 7 kJ/mol (42%), which missed. In that order CCSD(T), which lacks that Ti case, is off by 6%, 16%, elevenfold, eightfold and 21%. Four more cases have no calculated rate. Nearly all the rates are of silanes and germanes, and none is of Mo, W, Ru, Rh or Ir, nor of an exchange between centres, a silylation, an addition to an oxo or a transfer of O."], "members": [{"member": "TaH3Cl2 + AlH3 → TaH4Cl + AlH2Cl", "note": "Its own record has doubts.", "ωB97M-V": 39.8, "PW6B95-D3(BJ)": 46.2, "PBE0-D3(BJ)": 47.4, "r²SCAN-D4": 48.4}, {"member": "TaH3Cl2 + BH3 → TaH4Cl + BH2Cl", "note": "Its own record has doubts.", "ωB97M-V": 104.0, "PW6B95-D3(BJ)": 107.9, "PBE0-D3(BJ)": 107.6, "r²SCAN-D4": 112.4}, {"member": "TaH3Cl2 + H2 → TaH4Cl + HCl", "ωB97M-V": 190.6, "PW6B95-D3(BJ)": 199.6, "PBE0-D3(BJ)": 197.0, "r²SCAN-D4": 207.4}, {"member": "TaH3Cl2 + SiH4 → TaH4Cl + SiH3Cl", "ωB97M-V": 116.1, "PW6B95-D3(BJ)": 123.5, "PBE0-D3(BJ)": 123.8, "r²SCAN-D4": 128.5}], "agreement": {"margin": 4.0, "all methods": {"on_each_member's_sign": {"agree": 4, "disagree": 0}, "on_each_pair's_order": {"agree": 6, "disagree": 0}}, "PW6B95-D3(BJ) against ωB97M-V": {"on_each_member's_sign": {"agree": 4, "disagree": 0}, "on_each_pair's_order": {"agree": 6, "disagree": 0}, "mean_difference": 6.68, "mean_absolute_difference_as_percent_of_the_mean_size": 5.9, "mean_absolute_difference_in_changes_between_members_as_percent_of_their_mean_size": 3.5}, "PBE0-D3(BJ) against ωB97M-V": {"on_each_member's_sign": {"agree": 4, "disagree": 0}, "on_each_pair's_order": {"agree": 6, "disagree": 0}, "mean_difference": 6.33, "mean_absolute_difference_as_percent_of_the_mean_size": 5.6, "mean_absolute_difference_in_changes_between_members_as_percent_of_their_mean_size": 2.9}, "r²SCAN-D4 against ωB97M-V": {"on_each_member's_sign": {"agree": 4, "disagree": 0}, "on_each_pair's_order": {"agree": 6, "disagree": 0}, "mean_difference": 11.6, "mean_absolute_difference_as_percent_of_the_mean_size": 10.3, "mean_absolute_difference_in_changes_between_members_as_percent_of_their_mean_size": 6.2}}}]}